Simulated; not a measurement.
{"property": "local vibrational modes of a defect", "host": "4H-SiC", "formula": "SiC", "defect": "P on a site of Si paired with an interstitial F", "symbol": "P_Si–F_i", "charge": "0", "space_group_of_the_host": "P6_3mc", "series": ["Local modes of P on a site of Si paired with another defect, in 4H-SiC", "Local modes of P_Si–F_i in 4H-SiC, by charge", "Local modes of P_Si–F_i(0) across hosts"], "method": "Every value is calculated by DFT, and not measured, in the plane-wave PAW program VASP 6.6.1, and is in the meta-GGA r²SCAN unless it's under another method's name. The cell has 96 sites, on the lattice of r²SCAN in our DFT code, with one mean-value k-point, a cutoff of 500 eV and the PAW files C_GW_new, F_GW_new, P_GW and Si. Each run began with a rough one in PBEsol. The form and spin that it starts from were the lowest at this charge in HSE06, in a search of many sites, shapes and spins in our DFT code, on an earlier build, in which this charge is stable for some Fermi levels. That leaves out states whose carrier spreads into the host's bands. Such a search misses a lower form in about 4% of cases. r²SCAN relaxed that start, and moved each light atom (P#1 and F#2) by ±0.02 Å along three axes. The other force constants began as the perfect supercell's in r²SCAN, with guessed springs for new bonds. Those that a local mode needs were then calculated, by further moves along it, until at least 95% of it lay along calculated moves. That analysis is by our own code. To compare methods, the screened hybrid HSE06 and the GGAs PBEsol and RPBE were each set to relax the defect in that cell, and to move it there along the highest of those modes, up to three (only the highest of a degenerate set), allowing for a small change in their shape. All keep that one lattice. Each method's own would change its values. There is no dispersion term, spin–orbit coupling, temperature or zero-point expansion of the lattice.", "lab_check": "For modes of heavier atoms, r²SCAN passed a check against 45 measured lines in semiconductors, with none in an oxide. It found no mode for one. Its harmonic values of the rest were 2.0% off on average and 9% at worst, and its changes between defects in one host were 8% off, with the right sign in 269 of the 270 that were over 3%. HSE06 was about 2% off, and PBEsol and RPBE 3 to 4% too low. Over both H and heavier atoms, 45 isotope shifts were 4.6% off. Most of the measured lines were read in abstracts, reviews and tables, and no mode in a gap of the host's bands was among them.", "known_error": "In 95 defects in oxides, nitrides and other crystals with wide gaps, a cell of about twice this size changed local modes by 0.5% on average and 2.6% at most, but for one that relaxed otherwise. A 2×2×2 k-mesh changed those of about 120 defects by 0.2% on average and 3% at most. Harder PAW files at 950 eV changed 115 defects' modes by 0.5% on average and 7% at most. Moving every atom changed three defects' by at most 0.2%. A mode near a band's edge can count as local in one cell and not in another, and one can be missed if it's weakly localised, above all in a gap, or if it lies mostly on a displaced neighbour. Under 1,000 cm⁻¹ HSE06's values, which come from its forces, are now and then rough. ", "definitions": "A local mode here lies outside the perfect crystal's phonon bands (over 1% above their top, or in a gap and 2.5% clear of them), and has at least 30% of its kinetic energy on the light atoms and their neighbours. The defect's other atoms may have modes of their own, which are given apart, and only where they were calculated and lie over 2% above the bands. The point group is that of the atoms within about 3 Å of the defect, to 0.05 Å. Modes that it makes degenerate are given as one, at their mean, since the cell's shape and its k-points can split them, and can lower the point group too. Wavenumbers are harmonic unless they're called anharmonic, and are for each element's commonest isotope. Whether a mode shows in infrared absorption or Raman scattering isn't calculated. A light atom's force constants and own wavenumbers are with every other atom held, along its three principal axes, and aren't lines of a spectrum. Its quartiles are those of the wavenumbers among which its kinetic energy along that axis is shared once all atoms move. Inside the host's bands these are rough, since they rest mostly on the perfect crystal's force constants, and are no sharp lines. A small v is a vacancy.", "notes": ["It may have further local modes, whose calculation didn't settle."], "structure_in_r²SCAN": {"shape": "One P lies on a 4-fold site of Si, with 4 C at 1.82 to 1.85 Å. One F lies between the sites, with 3 Si at 1.87 to 1.88 Å and 6 C at 2.25 to 2.29 Å. Those two atoms are 2.60 Å apart.", "point_group": "Cs", "atoms_Å": {"P#1": "0.000 0.000 0.000", "F#2": "0.002 -1.788 -1.886", "C#3": "-0.001 -0.006 1.821", "C#4": "0.000 1.713 -0.620", "C#5": "-1.550 -0.830 -0.570", "C#6": "1.551 -0.831 -0.569", "Si#7": "1.510 -0.910 -2.549", "Si#8": "-1.509 -0.910 -2.548", "Si#9": "0.000 -3.550 -2.534", "C#10": "0.001 -3.646 -0.593", "C#11": "1.612 -2.721 -3.223", "C#12": "-1.611 -2.720 -3.222", "C#13": "0.000 0.069 -3.233"}, "largest_force_left_eV/Å": 0.007}, "electrons_in_r²SCAN": {"net_spin_μB": 0, "least_gap_within_one_spin_at_the_k_point_eV": 3.04, "energies_of_other_net_spins_above_it_unrelaxed_eV": {"2 μB": 3.04}}, "top_of_the_host's_phonon_bands_in_r²SCAN": "956 cm⁻¹, from the force constants of a perfect cell of 160 sites. Those lack the long-range field of the longest longitudinal optical waves, which may lie higher, or in a gap. Without that field a gap among the optical bands can also close, and a mode in it then isn't listed.", "local_modes": [{"r²SCAN_wavenumber_cm⁻¹": 699, "degeneracy": 1, "lies": "in the gap between the host's phonon bands, from 627 to 740 cm⁻¹", "motion": "It's mostly a motion of other atoms, with under a tenth of its kinetic energy on P#1 and F#2.", "shares_of_its_kinetic_energy": {"C#6": 0.31, "C#5": 0.2, "C#13": 0.18, "P#1": 0.07, "C#4": 0.04}, "moves_for_a_longest_of_1": {"P#1": "-0.29 0.02 0.03", "F#2": "0.07 0.00 0.00", "C#3": "0.15 0.03 0.00", "C#4": "0.34 -0.02 -0.03", "C#5": "0.41 0.64 0.26", "C#6": "0.55 -0.74 -0.38", "Si#7": "0.09 -0.01 0.09", "Si#8": "0.10 0.01 -0.07", "C#10": "-0.19 0.04 0.07", "C#11": "0.05 0.04 -0.06", "C#12": "0.06 -0.06 0.06", "C#13": "-0.76 0.01 0.01"}, "changes_of_bonds_with_those_moves": {"P#1–C#5": -0.94, "P#1–C#6": 1.18, "F#2–C#6": -0.2, "F#2–C#5": 0.19}, "by_method_cm⁻¹": {"r²SCAN": 699, "HSE06": 713, "PBEsol": 696, "RPBE": 695}, "methods'_range_as_%_of_their_mean": 2.6}, {"r²SCAN_wavenumber_cm⁻¹": 675, "degeneracy": 1, "lies": "in the gap between the host's phonon bands, from 627 to 740 cm⁻¹", "motion": "It's mostly a motion of other atoms, with under a tenth of its kinetic energy on P#1 and F#2.", "shares_of_its_kinetic_energy": {"C#6": 0.39, "C#5": 0.28, "C#4": 0.04, "C#3": 0.04, "Si#7": 0.02}, "moves_for_a_longest_of_1": {"P#1": "-0.08 0.00 0.01", "F#2": "0.09 0.01 0.00", "C#3": "0.31 -0.06 0.01", "C#4": "-0.32 0.03 0.06", "C#5": "0.13 -0.42 0.73", "C#6": "0.16 0.47 -0.87", "Si#7": "-0.04 -0.03 0.15", "Si#8": "-0.04 0.01 -0.13", "Si#9": "-0.07 0.00 0.00", "C#10": "-0.09 0.01 0.01", "C#11": "0.09 0.07 -0.01", "C#12": "0.07 -0.05 0.01", "C#13": "0.08 0.00 0.00"}, "changes_of_bonds_with_those_moves": {"P#1–C#5": -0.21, "P#1–C#6": 0.27, "F#2–Si#7": -0.18, "F#2–Si#8": 0.15, "F#2–C#6": -0.26, "F#2–C#5": 0.22}, "by_method_cm⁻¹": {"r²SCAN": 675, "HSE06": 683, "PBEsol": 665, "RPBE": 669}, "methods'_range_as_%_of_their_mean": 2.7}], "light_atoms_in_r²SCAN": [{"atom": "P#1", "neighbours_Å": {"C#3": 1.821, "C#4": 1.821, "C#5": 1.848, "C#6": 1.849}, "principal_axes": [{"axis": "0.01 0.36 0.93", "force_constant_eV/Å²": 30.3, "own_wavenumber_cm⁻¹": 516, "quartiles_cm⁻¹": [340, 430, 590]}, {"axis": "0.01 0.93 -0.36", "force_constant_eV/Å²": 29.9, "own_wavenumber_cm⁻¹": 512, "quartiles_cm⁻¹": [340, 430, 580]}, {"axis": "1.00 -0.01 0.00", "force_constant_eV/Å²": 26.9, "own_wavenumber_cm⁻¹": 486, "quartiles_cm⁻¹": [340, 430, 540]}]}, {"atom": "F#2", "neighbours_Å": {"Si#7": 1.866, "Si#8": 1.868, "Si#9": 1.878, "C#6": 2.248, "C#5": 2.249, "C#10": 2.264, "C#11": 2.291, "C#12": 2.292, "C#13": 2.294}, "principal_axes": [{"axis": "-0.06 -0.99 -0.11", "force_constant_eV/Å²": 16.7, "own_wavenumber_cm⁻¹": 489, "quartiles_cm⁻¹": [360, 430, 460]}, {"axis": "-1.00 0.06 0.03", "force_constant_eV/Å²": 16.0, "own_wavenumber_cm⁻¹": 479, "quartiles_cm⁻¹": [320, 420, 460]}, {"axis": "0.02 -0.11 0.99", "force_constant_eV/Å²": 15.1, "own_wavenumber_cm⁻¹": 465, "quartiles_cm⁻¹": [340, 390, 490]}]}], "bonds_by_method_Å": {"mean from P#1 to C#3, C#4, C#5 and C#6": {"r²SCAN": 1.835, "HSE06": 1.833, "PBEsol": 1.833, "RPBE": 1.837}, "mean from F#2 to Si#7, Si#8 and Si#9": {"r²SCAN": 1.871, "HSE06": 1.871, "PBEsol": 1.882, "RPBE": 1.886}}, "host_crystal": {"primitive_cell_Å": ["3.0779 0.0000 0.0000", "-1.5390 2.6655 0.0000", "0.0000 0.0000 10.0772"], "supercell_matrices": {"96 sites": [[4, 2, 0], [-2, 2, 0], [1, 2, 1]]}}, "run_times": ["r²SCAN relaxation, force constants and local modes, in VASP, in the small cell (97 atoms): 5,904 s on 16 vCPUs (Intel Xeon).", "HSE06 relaxation and displacements, in VASP, in the small cell (97 atoms): 776 s on 32 vCPUs (Intel Xeon).", "PBEsol relaxation and displacements, in VASP, in the small cell (97 atoms): 278 s on 16 vCPUs (AMD EPYC).", "RPBE relaxation and displacements, in VASP, in the small cell (97 atoms): 277 s on 16 vCPUs (AMD EPYC).", "r²SCAN single point at another spin, in VASP, in the small cell (97 atoms): 153 s on 16 vCPUs (AMD EPYC)."]}